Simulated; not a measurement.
{"series": "Guests on sites of Ga at the intrinsic stacking fault on (1 1 1) in zinc-blende GaN", "what_changes": "the guest", "about": "These values are gathered from the members' own records, and the series may have further members that aren't given here. A pair of members is compared in the methods that have both. The methods disagree on it if two put it in opposite orders, each by more than any stated margin, and it's otherwise too close to tell if one is within that margin. Signs are counted likewise. A percentage is null where the mean size is within the margin. Agreement between methods doesn't show that they're right.", "quantities": [{"quantity": "the segregation energy on the site nearest the fault's middle, in eV", "methods_and_checks": [{"for": ["Be on a site of Ga, at a charge of −1", "Mg on a site of Ga, at a charge of −1", "Ca on a site of Ga, at a charge of −1", "Mn on a site of Ga, at a charge of −1", "Zn on a site of Ga, at a charge of −1", "Cd on a site of Ga, at a charge of −1"], "about": "Each energy is against a site far from the fault, and is negative where the fault binds the guest. The fault is polar: in r²SCAN an electron's potential energy steps by +0.177 eV across it, as the height rises towards the cation face. So a negative guest lies 0.177 eV higher anywhere above the fault, until free carriers screen the step. Its energies are shifted to count from the crystal on the other side, with the repeated cell's own field taken out. Every method takes r²SCAN's step, so they agree more than they otherwise would. r²SCAN relaxed a member in the DFT code, with plane waves and PAW, and any other functional is a single point on that structure, scaled to its own volume but for HSE06 and TASK. No segregation energy has been checked against a measurement."}, {"for": ["B on a site of Ga, neutral", "Al on a site of Ga, neutral", "Sc on a site of Ga, neutral", "Fe on a site of Ga, neutral", "As on a site of Ga, neutral", "Y on a site of Ga, neutral", "In on a site of Ga, neutral", "Sb on a site of Ga, neutral"], "about": "Each energy is against a site far from the fault, and is negative where the fault binds the guest. r²SCAN relaxed a member in the DFT code, with plane waves and PAW, and any other functional is a single point on that structure, scaled to its own volume but for HSE06 and TASK. No segregation energy has been checked against a measurement."}, {"for": ["Si on a site of Ga, at a charge of +1", "Ti on a site of Ga, at a charge of +1", "Ge on a site of Ga, at a charge of +1", "Zr on a site of Ga, at a charge of +1", "Sn on a site of Ga, at a charge of +1"], "about": "Each energy is against a site far from the fault, and is negative where the fault binds the guest. The fault is polar: in r²SCAN an electron's potential energy steps by +0.177 eV across it, as the height rises towards the cation face. So a positive guest lies 0.177 eV higher anywhere below the fault, until free carriers screen the step. Its energies are shifted to count from the crystal on the other side, with the repeated cell's own field taken out. Every method takes r²SCAN's step, so they agree more than they otherwise would. r²SCAN relaxed a member in the DFT code, with plane waves and PAW, and any other functional is a single point on that structure, scaled to its own volume but for HSE06 and TASK. No segregation energy has been checked against a measurement."}], "members": [{"member": "Be on a site of Ga, at a charge of −1", "r2SCAN": 0.096, "HSE06": 0.09, "PBEsol": 0.098}, {"member": "B on a site of Ga, neutral", "r2SCAN": 0.009, "HSE06": -0.001, "PBEsol": 0.012}, {"member": "Mg on a site of Ga, at a charge of −1", "r2SCAN": 0.045, "HSE06": 0.049, "PBEsol": 0.047}, {"member": "Al on a site of Ga, neutral", "r2SCAN": -0.014, "HSE06": -0.015, "PBEsol": -0.013}, {"member": "Si on a site of Ga, at a charge of +1", "r2SCAN": 0.093, "HSE06": 0.091, "PBEsol": 0.094}, {"member": "Ca on a site of Ga, at a charge of −1", "r2SCAN": -0.062, "HSE06": -0.045, "PBEsol": -0.053}, {"member": "Sc on a site of Ga, neutral", "r2SCAN": -0.096, "HSE06": -0.089, "PBEsol": -0.089}, {"member": "Ti on a site of Ga, at a charge of +1", "r2SCAN": 0.032, "HSE06": 0.038, "PBEsol": 0.036}, {"member": "Mn on a site of Ga, at a charge of −1", "r2SCAN": 0.129, "HSE06": 0.115, "PBEsol": 0.155}, {"member": "Fe on a site of Ga, neutral", "r2SCAN": 0.008, "HSE06": 0.001, "PBEsol": 0.019}, {"member": "Zn on a site of Ga, at a charge of −1", "r2SCAN": 0.106, "HSE06": 0.105, "PBEsol": 0.109}, {"member": "Ge on a site of Ga, at a charge of +1", "r2SCAN": 0.086, "HSE06": 0.086, "PBEsol": 0.085}, {"member": "As on a site of Ga, neutral", "note": "The lowest form found isn't the same at every site, so a lower one may have been missed at some.", "r2SCAN": -0.13, "HSE06": -0.174, "PBEsol": -0.075}, {"member": "Y on a site of Ga, neutral", "r2SCAN": -0.155, "HSE06": -0.142, "PBEsol": -0.145}, {"member": "Zr on a site of Ga, at a charge of +1", "r2SCAN": -0.042, "HSE06": -0.035, "PBEsol": -0.036}, {"member": "Cd on a site of Ga, at a charge of −1", "r2SCAN": 0.097, "HSE06": 0.108, "PBEsol": 0.102}, {"member": "In on a site of Ga, neutral", "r2SCAN": -0.01, "HSE06": -0.001, "PBEsol": -0.008}, {"member": "Sn on a site of Ga, at a charge of +1", "r2SCAN": 0.07, "HSE06": 0.076, "PBEsol": 0.069}, {"member": "Sb on a site of Ga, neutral", "r2SCAN": 0.058, "HSE06": 0.094, "PBEsol": 0.023}], "agreement": {"margin": 0.01, "all methods": {"on_each_member's_sign": {"agree": 16, "disagree": 0, "too_close_to_tell": 3}, "on_each_pair's_order": {"agree": 147, "disagree": 5, "too_close_to_tell": 19}}, "HSE06 against r2SCAN": {"on_each_member's_sign": {"agree": 16, "disagree": 0, "too_close_to_tell": 3}, "on_each_pair's_order": {"agree": 151, "disagree": 2, "too_close_to_tell": 18}, "mean_difference": 0.00163, "mean_absolute_difference_as_percent_of_the_mean_size": 15.0, "mean_absolute_difference_in_changes_between_members_as_percent_of_their_mean_size": 17.0}, "PBEsol against r2SCAN": {"on_each_member's_sign": {"agree": 16, "disagree": 0, "too_close_to_tell": 3}, "on_each_pair's_order": {"agree": 158, "disagree": 3, "too_close_to_tell": 10}, "mean_difference": 0.00579, "mean_absolute_difference_as_percent_of_the_mean_size": 13.8, "mean_absolute_difference_in_changes_between_members_as_percent_of_their_mean_size": 15.2}}}, {"quantity": "the segregation energy on the next site, 2.3 Å from the fault's middle, in eV", "methods_and_checks": [{"for": ["Be on a site of Ga, at a charge of −1", "Mg on a site of Ga, at a charge of −1", "Ca on a site of Ga, at a charge of −1", "Mn on a site of Ga, at a charge of −1", "Zn on a site of Ga, at a charge of −1", "Cd on a site of Ga, at a charge of −1"], "about": "Each energy is against a site far from the fault, and is negative where the fault binds the guest. The fault is polar: in r²SCAN an electron's potential energy steps by +0.177 eV across it, as the height rises towards the cation face. So a negative guest lies 0.177 eV higher anywhere above the fault, until free carriers screen the step. Its energies are shifted to count from the crystal on the other side, with the repeated cell's own field taken out. Every method takes r²SCAN's step, so they agree more than they otherwise would. r²SCAN relaxed a member in the DFT code, with plane waves and PAW, and any other functional is a single point on that structure, scaled to its own volume but for HSE06 and TASK. No segregation energy has been checked against a measurement."}, {"for": ["B on a site of Ga, neutral", "Al on a site of Ga, neutral", "Sc on a site of Ga, neutral", "Fe on a site of Ga, neutral", "As on a site of Ga, neutral", "Y on a site of Ga, neutral", "In on a site of Ga, neutral", "Sb on a site of Ga, neutral"], "about": "Each energy is against a site far from the fault, and is negative where the fault binds the guest. r²SCAN relaxed a member in the DFT code, with plane waves and PAW, and any other functional is a single point on that structure, scaled to its own volume but for HSE06 and TASK. No segregation energy has been checked against a measurement."}, {"for": ["Si on a site of Ga, at a charge of +1", "Ti on a site of Ga, at a charge of +1", "Ge on a site of Ga, at a charge of +1", "Zr on a site of Ga, at a charge of +1", "Sn on a site of Ga, at a charge of +1"], "about": "Each energy is against a site far from the fault, and is negative where the fault binds the guest. The fault is polar: in r²SCAN an electron's potential energy steps by +0.177 eV across it, as the height rises towards the cation face. So a positive guest lies 0.177 eV higher anywhere below the fault, until free carriers screen the step. Its energies are shifted to count from the crystal on the other side, with the repeated cell's own field taken out. Every method takes r²SCAN's step, so they agree more than they otherwise would. r²SCAN relaxed a member in the DFT code, with plane waves and PAW, and any other functional is a single point on that structure, scaled to its own volume but for HSE06 and TASK. No segregation energy has been checked against a measurement."}], "members": [{"member": "Be on a site of Ga, at a charge of −1", "r2SCAN": 0.012, "HSE06": 0.004, "PBEsol": 0.018}, {"member": "B on a site of Ga, neutral", "r2SCAN": 0.018, "HSE06": 0.011, "PBEsol": 0.022}, {"member": "Mg on a site of Ga, at a charge of −1", "r2SCAN": 0.001, "HSE06": -0.003, "PBEsol": 0.003}, {"member": "Al on a site of Ga, neutral", "r2SCAN": -0.002, "HSE06": -0.002, "PBEsol": -0.001}, {"member": "Si on a site of Ga, at a charge of +1", "r2SCAN": 0.173, "HSE06": 0.178, "PBEsol": 0.173}, {"member": "Ca on a site of Ga, at a charge of −1", "r2SCAN": -0.008, "HSE06": -0.009, "PBEsol": -0.007}, {"member": "Sc on a site of Ga, neutral", "r2SCAN": -0.016, "HSE06": -0.014, "PBEsol": -0.019}, {"member": "Ti on a site of Ga, at a charge of +1", "r2SCAN": 0.14, "HSE06": 0.146, "PBEsol": 0.133}, {"member": "Mn on a site of Ga, at a charge of −1", "r2SCAN": 0.029, "HSE06": 0.02, "PBEsol": 0.041}, {"member": "Fe on a site of Ga, neutral", "r2SCAN": -0.003, "HSE06": -0.003, "PBEsol": -0.002}, {"member": "Zn on a site of Ga, at a charge of −1", "r2SCAN": 0.015, "HSE06": 0.01, "PBEsol": 0.019}, {"member": "Ge on a site of Ga, at a charge of +1", "r2SCAN": 0.167, "HSE06": 0.172, "PBEsol": 0.164}, {"member": "As on a site of Ga, neutral", "note": "The lowest form found isn't the same at every site, so a lower one may have been missed at some.", "r2SCAN": -0.093, "HSE06": -0.15, "PBEsol": 0.002}, {"member": "Y on a site of Ga, neutral", "r2SCAN": -0.014, "HSE06": -0.01, "PBEsol": -0.018}, {"member": "Zr on a site of Ga, at a charge of +1", "r2SCAN": 0.137, "HSE06": 0.145, "PBEsol": 0.129}, {"member": "Cd on a site of Ga, at a charge of −1", "r2SCAN": 0.019, "HSE06": 0.019, "PBEsol": 0.023}, {"member": "In on a site of Ga, neutral", "r2SCAN": 0.001, "HSE06": 0.005, "PBEsol": -0.001}, {"member": "Sn on a site of Ga, at a charge of +1", "r2SCAN": 0.164, "HSE06": 0.172, "PBEsol": 0.159}, {"member": "Sb on a site of Ga, neutral", "r2SCAN": 0.089, "HSE06": 0.113, "PBEsol": 0.067}], "agreement": {"margin": 0.01, "all methods": {"on_each_member's_sign": {"agree": 10, "disagree": 0, "too_close_to_tell": 9}, "on_each_pair's_order": {"agree": 129, "disagree": 2, "too_close_to_tell": 40}}, "HSE06 against r2SCAN": {"on_each_member's_sign": {"agree": 11, "disagree": 0, "too_close_to_tell": 8}, "on_each_pair's_order": {"agree": 136, "disagree": 0, "too_close_to_tell": 35}, "mean_difference": -0.00132, "mean_absolute_difference_as_percent_of_the_mean_size": 14.3, "mean_absolute_difference_in_changes_between_members_as_percent_of_their_mean_size": 16.2}, "PBEsol against r2SCAN": {"on_each_member's_sign": {"agree": 13, "disagree": 0, "too_close_to_tell": 6}, "on_each_pair's_order": {"agree": 140, "disagree": 2, "too_close_to_tell": 29}, "mean_difference": 0.004, "mean_absolute_difference_as_percent_of_the_mean_size": 16.7, "mean_absolute_difference_in_changes_between_members_as_percent_of_their_mean_size": 20.2}}}]}